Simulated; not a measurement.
{"series": "Wet etching by H₂O₂ with F⁻, as an oxidant, with 3 further water molecules: M(OH)₂ with two M′H₃ groups, one of which leaves", "what_changes": "the elements M and M′", "about": "These values are gathered from the members' own records, and the series may have further members that aren't given here. A pair of members is compared in the methods that have both. The methods disagree on it if two put it in opposite orders, each by more than any stated margin, and it's otherwise too close to tell if one is within that margin. Signs are counted likewise. A percentage is null where the mean size is within the margin. Agreement between methods doesn't show that they're right.", "quantities": [{"quantity": "the free-energy barrier at 25 °C, in kJ/mol, as the largest rise from the separate reactants, their complex or an intermediate", "methods_and_checks": ["Each cluster is a free molecule, whose name gives the bond that breaks after a dash, or as atoms 1 and 2 of its SMILES, and one step's rate isn't a film's etch rate. The functionals' values are def2-TZVPD single points by PySCF 2.15.1, in SMD water unless another continuum is named, on B3LYP-D4's structures, which a learned potential proposed, and with B3LYP-D4's vibrations. Any CCSD(T) is Psi4 1.11's DLPNO, with MP2's correction to the basis limit and ωB97M-V's solvation. The separate reactants are the cluster alone, and the etchant with its waters, each at 1 mol/L but for water, which is pure. Every method's barrier is along the path whose top is the lowest found by ωB97M-V, though it may start from a minimum beside that path, and every method's highest free energy is on that same path, which needn't be the lowest by the other methods. These calculations missed their check against measurements. ωB97M-V's barriers are 13 kJ/mol (17%) off on average for molecules in water, and order 49 of 53 clearly different pairs rightly, but its differences are about as far off as the measured ones are large. Against films' etch rates it's 27 kJ/mol (30%) off for Si, Ge and their compounds, and 44 (54%) too low for metals' oxides. It orders only 24 of 35 clear pairs of films rightly, and wrongly makes nitride faster than silica in dilute HF, and Ge slower than Si in H₂O₂.", "In our oxidations by peroxides, ωB97M-V is on average 14 kJ/mol (about 12% of the barrier) above CCSD(T) at 100 highest saddles whose O–O is over 1.7 Å, by up to 49, but on average level with it at 292 shorter ones. So a barrier with a long O–O is probably too high, and its choice between two mechanisms with unlike O–O lengths is unreliable.", "The products' complex is the lowest oxidised form that was found, which may lie further steps beyond the last saddle.", "The etchant's parts start together, and the cost of bringing them together from a dilute bath is left out."], "members": [{"member": "Si(SiH₃)(OH)₂–SiH₃", "note": "Oxidation in several steps. Its zero leaves out the coming together of F⁻ and H₂O₂ from a dilute bath, whose free energy is −6 kJ/mol by ωB97M-V at 1 mol/L, from three waters round each.", "ωB97M-V": 75.5, "PBE0-D3(BJ)": 68.3, "r²SCAN-D4": 56.4, "LC-ωPBE-D3(BJ)": 98.8, "ωB97M-V in C-PCM": 59.4}, {"member": "Si(GeH₃)(OH)₂–GeH₃", "note": "Oxidation in several steps. Its zero leaves out the coming together of F⁻ and H₂O₂ from a dilute bath, whose free energy is −6 kJ/mol by ωB97M-V at 1 mol/L, from three waters round each. Its record lists a doubt.", "ωB97M-V": 66.1, "PBE0-D3(BJ)": 61.9, "r²SCAN-D4": 42.0, "LC-ωPBE-D3(BJ)": 110.8, "ωB97M-V in C-PCM": 52.5}, {"member": "Ge(SiH₃)(OH)₂–SiH₃", "note": "Oxidation in several steps. Its zero leaves out the coming together of F⁻ and H₂O₂ from a dilute bath, whose free energy is −6 kJ/mol by ωB97M-V at 1 mol/L, from three waters round each.", "ωB97M-V": 86.0, "PBE0-D3(BJ)": 81.9, "r²SCAN-D4": 67.8, "LC-ωPBE-D3(BJ)": 128.3, "ωB97M-V in C-PCM": 71.5}], "agreement": {"margin": 4.0, "all methods": {"on_each_member's_sign": {"agree": 3, "disagree": 0}, "on_each_pair's_order": {"agree": 2, "disagree": 1}}, "PBE0-D3(BJ) against ωB97M-V": {"on_each_member's_sign": {"agree": 3, "disagree": 0}, "on_each_pair's_order": {"agree": 3, "disagree": 0}, "mean_difference": -5.17, "mean_absolute_difference_as_percent_of_the_mean_size": 6.8, "mean_absolute_difference_in_changes_between_members_as_percent_of_their_mean_size": 15.6}, "r²SCAN-D4 against ωB97M-V": {"on_each_member's_sign": {"agree": 3, "disagree": 0}, "on_each_pair's_order": {"agree": 3, "disagree": 0}, "mean_difference": -20.5, "mean_absolute_difference_as_percent_of_the_mean_size": 27.0, "mean_absolute_difference_in_changes_between_members_as_percent_of_their_mean_size": 29.6}, "LC-ωPBE-D3(BJ) against ωB97M-V": {"on_each_member's_sign": {"agree": 3, "disagree": 0}, "on_each_pair's_order": {"agree": 2, "disagree": 1}, "mean_difference": 36.8, "mean_absolute_difference_as_percent_of_the_mean_size": 48.5, "mean_absolute_difference_in_changes_between_members_as_percent_of_their_mean_size": 107.5}, "ωB97M-V in C-PCM against ωB97M-V": {"on_each_member's_sign": {"agree": 3, "disagree": 0}, "on_each_pair's_order": {"agree": 3, "disagree": 0}, "mean_difference": -14.7, "mean_absolute_difference_as_percent_of_the_mean_size": 19.4, "mean_absolute_difference_in_changes_between_members_as_percent_of_their_mean_size": 12.6}}}, {"quantity": "the path's highest free energy above the separate reactants at 25 °C, in kJ/mol", "methods_and_checks": ["Each cluster is a free molecule, whose name gives the bond that breaks after a dash, or as atoms 1 and 2 of its SMILES, and one step's rate isn't a film's etch rate. The functionals' values are def2-TZVPD single points by PySCF 2.15.1, in SMD water unless another continuum is named, on B3LYP-D4's structures, which a learned potential proposed, and with B3LYP-D4's vibrations. Any CCSD(T) is Psi4 1.11's DLPNO, with MP2's correction to the basis limit and ωB97M-V's solvation. The separate reactants are the cluster alone, and the etchant with its waters, each at 1 mol/L but for water, which is pure. Every method's barrier is along the path whose top is the lowest found by ωB97M-V, though it may start from a minimum beside that path, and every method's highest free energy is on that same path, which needn't be the lowest by the other methods. These calculations missed their check against measurements. ωB97M-V's barriers are 13 kJ/mol (17%) off on average for molecules in water, and order 49 of 53 clearly different pairs rightly, but its differences are about as far off as the measured ones are large. Against films' etch rates it's 27 kJ/mol (30%) off for Si, Ge and their compounds, and 44 (54%) too low for metals' oxides. It orders only 24 of 35 clear pairs of films rightly, and wrongly makes nitride faster than silica in dilute HF, and Ge slower than Si in H₂O₂.", "In our oxidations by peroxides, ωB97M-V is on average 14 kJ/mol (about 12% of the barrier) above CCSD(T) at 100 highest saddles whose O–O is over 1.7 Å, by up to 49, but on average level with it at 292 shorter ones. So a barrier with a long O–O is probably too high, and its choice between two mechanisms with unlike O–O lengths is unreliable.", "The products' complex is the lowest oxidised form that was found, which may lie further steps beyond the last saddle.", "The etchant's parts start together, and the cost of bringing them together from a dilute bath is left out."], "members": [{"member": "Si(SiH₃)(OH)₂–SiH₃", "ωB97M-V": 75.5, "PBE0-D3(BJ)": 68.3, "r²SCAN-D4": 56.4, "LC-ωPBE-D3(BJ)": 98.8, "ωB97M-V in C-PCM": 59.4}, {"member": "Si(GeH₃)(OH)₂–GeH₃", "ωB97M-V": 66.1, "PBE0-D3(BJ)": 61.9, "r²SCAN-D4": 42.0, "LC-ωPBE-D3(BJ)": 110.8, "ωB97M-V in C-PCM": 52.5}, {"member": "Ge(SiH₃)(OH)₂–SiH₃", "ωB97M-V": 86.0, "PBE0-D3(BJ)": 81.9, "r²SCAN-D4": 67.8, "LC-ωPBE-D3(BJ)": 128.3, "ωB97M-V in C-PCM": 71.5}], "agreement": {"margin": 4.0, "all methods": {"on_each_member's_sign": {"agree": 3, "disagree": 0}, "on_each_pair's_order": {"agree": 2, "disagree": 1}}, "PBE0-D3(BJ) against ωB97M-V": {"on_each_member's_sign": {"agree": 3, "disagree": 0}, "on_each_pair's_order": {"agree": 3, "disagree": 0}, "mean_difference": -5.17, "mean_absolute_difference_as_percent_of_the_mean_size": 6.8, "mean_absolute_difference_in_changes_between_members_as_percent_of_their_mean_size": 15.6}, "r²SCAN-D4 against ωB97M-V": {"on_each_member's_sign": {"agree": 3, "disagree": 0}, "on_each_pair's_order": {"agree": 3, "disagree": 0}, "mean_difference": -20.5, "mean_absolute_difference_as_percent_of_the_mean_size": 27.0, "mean_absolute_difference_in_changes_between_members_as_percent_of_their_mean_size": 29.6}, "LC-ωPBE-D3(BJ) against ωB97M-V": {"on_each_member's_sign": {"agree": 3, "disagree": 0}, "on_each_pair's_order": {"agree": 2, "disagree": 1}, "mean_difference": 36.8, "mean_absolute_difference_as_percent_of_the_mean_size": 48.5, "mean_absolute_difference_in_changes_between_members_as_percent_of_their_mean_size": 107.5}, "ωB97M-V in C-PCM against ωB97M-V": {"on_each_member's_sign": {"agree": 3, "disagree": 0}, "on_each_pair's_order": {"agree": 3, "disagree": 0}, "mean_difference": -14.7, "mean_absolute_difference_as_percent_of_the_mean_size": 19.4, "mean_absolute_difference_in_changes_between_members_as_percent_of_their_mean_size": 12.6}}}]}